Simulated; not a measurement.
{"property": "nucleation of a metal on a surface: a small cluster, flat against heaped", "metal": "Rh", "atoms": 2, "substrate": "monolayer MoSe₂", "series": ["Rh clusters on monolayer MoSe₂, by the number of atoms", "Clusters of 2 atoms on monolayer MoSe₂, by the metal", "Clusters of 2 Rh atoms, by the substrate"], "slab": "It's one free-standing layer. Its cell has 48 atoms.", "method": "Plane-wave PAW DFT, with a dipole correction, a 2×2 k-mesh and 0.03 eV of Gaussian smearing, from which the energies are extrapolated to none. r²SCAN+rVV10 (cutoff 450 eV) chose the structures. PBEsol (420 eV) and rev-vdW-DF2 (420 eV) relaxed those again wherever they give a value, with no wider search. Each of these has its own lattice constant. HSE06+D3(BJ) (420 eV) gives single points on r²SCAN+rVV10's structures. In the DFT code each final energy had a search for lower electronic states with collinear spins, which doesn't try every magnetic order. There is no spin–orbit, zero-point or thermal term, and no vibrations were calculated. The free atom is in each method's lowest state, which needn't be the real atom's.", "search": "The learned potentials PET-MAD-S v1.6.0 and PET-OMat-S v1.0.0 (with D3) and a third one relaxed 350 random, grown and altered starts, and any that split or came within 4.3 Å of its periodic image was dropped. r²SCAN+rVV10 at 450 eV on a 1×1 k-mesh shifted off Γ began to relax 13 of their low structures, and went on with 3, of which 3 had the full settings. A potential also chose some of the relaxations' steps, but every structure here ends on DFT's own forces (at most 0.06 eV/Å, or 0.08 in the other relaxed methods).", "definitions": "A cluster is heaped if an atom sits on top of others, or stands over 1.2 Å above one and clearly further from the slab, so an upright one counts. Any other is called flat, and can be tilted, puckered or even three-dimensional. Either may be a saddle. One under which a bond of the slab has parted counts apart, as reacted. Reactions, alloying and defects weren't searched for. But for their difference, the energies are of the lower of flat and heaped, and a positive binding is a gain.", "known_errors": "This method missed our own marks against measurements. In r²SCAN+rVV10, dimers' binding on metals had a median error of 47% (0.09 eV; always guessing the measured median gives 34%), too strong in 6 of 14, with the right sign in 10 of 11 changes over 0.1 eV. Lone atoms' binding, nearly all on metals, had a median error of 26% (0.53 eV; always guessing the measured median gives 15%), too strong in 21 of 26, with the right sign in 48 of 62 changes over 0.1 eV. Whether the flat cluster of six is the lower gave the observed wetting in 50 of 59 pairs, and wrongly said 'wets' in 9 and 'does not wet' in 0, while guessing that metals alone are wetted gets 50. No nitride, silica or passivated face was among these. A search of twice the effort from another seed, on 25 random pairs of this sort, ended over 0.1 eV lower for 8 of 129 structures and as much higher for 1 (by at most 1.2 eV, or 11% of that one's binding against free atoms). It found 6 forms that the first hadn't, and missed 3. With a denser mesh (and a metal one layer thicker) or a wider sheet, the binding per atom of 12 clusters of four against free atoms moved by at most 0.09 eV (2%). Heaped less flat moved by at most 0.11 eV (10% of its mean size), but for one case whose new search missed the lowest heap, by 2.0 eV.", "doubts": ["Some of these results are doubtful; see the notes after them."], "energies_eV": {"heaped less flat, for the whole cluster (positive if flat is lower)": {"r²SCAN+rVV10": 1.33, "PBEsol": 1.62, "rev-vdW-DF2": 1.26, "HSE06+D3(BJ)": 1.34}, "binding per atom, against lone adatoms": {"r²SCAN+rVV10": 0.26, "PBEsol": 0.3, "rev-vdW-DF2": 0.28, "HSE06+D3(BJ)": 0.2}, "binding of the last atom, against a lone adatom": {"r²SCAN+rVV10": 0.53, "PBEsol": 0.6, "rev-vdW-DF2": 0.57, "HSE06+D3(BJ)": 0.4}, "energy per atom over the bulk metal": {"r²SCAN+rVV10": 2.84, "PBEsol": 2.84, "rev-vdW-DF2": 2.83}, "binding per atom, against free atoms": {"r²SCAN+rVV10": 2.95, "PBEsol": 3.84, "rev-vdW-DF2": 3.28, "HSE06+D3(BJ)": 2.7}}, "agreement_on_the_sign": {"heaped less flat, for the whole cluster (positive if flat is lower)": "all 4 methods agree", "binding per atom, against lone adatoms": "all 4 methods agree"}, "reacted_over_the_lowest_intact_in_r²SCAN+rVV10_eV": -0.89, "structures_in_r²SCAN+rVV10": {"surface_cell_ang": [[13.22, 0.0], [6.61, 11.44]], "flat": {"shape": "a line", "raised_atoms": 0, "distances_between_neighbours_ang": [2.97], "each_atom's_nearest_in_the_slab_ang": ["Se 2.29, Se 2.36, Se 2.46", "Se 2.29, Se 2.36, Se 2.46"], "heights_over_the_clean_slab's_highest_atom_but_H_ang": [1.28, 1.28], "largest_move_of_a_slab_atom_but_H_ang": 0.19, "bader_charge_e": 0.09, "atoms'_Hirshfeld_moments_muB": [0.7, 0.7], "moment_of_the_cell_muB": 2.0, "highest_filled_and_lowest_empty_level_on_the_mesh_from_the_vacuum_eV": [-4.81, -4.41], "binding_within_the_cluster_lifted_off_and_frozen_eV": 1.46, "binding_of_that_frozen_cluster_to_the_slab_eV": 4.44, "distance_to_its_periodic_image_ang": 10.2, "atoms_from_its_middle_ang": ["Rh -0.74 1.29 0.00", "Rh 0.74 -1.29 0.00"], "nearest_slab_atoms_ang": ["Se -1.01 -0.59 -1.30", "Se 2.58 -0.42 -1.22", "Se 0.92 2.44 -1.22", "Se -2.56 2.41 -1.22", "Se 0.81 -3.42 -1.22", "Mo 0.81 -1.46 -2.88", "Mo -0.85 1.43 -2.88"]}, "heaped": {"shape": "a line", "raised_atoms": 1, "distances_between_neighbours_ang": [2.32], "each_atom's_nearest_in_the_slab_ang": ["Se 3.96", "Se 2.39, Se 2.39, Se 2.42"], "heights_over_the_clean_slab's_highest_atom_but_H_ang": [3.6, 1.35], "largest_move_of_a_slab_atom_but_H_ang": 0.12, "bader_charge_e": 0.08, "atoms'_Hirshfeld_moments_muB": [2.4, 0.9], "moment_of_the_cell_muB": 4.0, "highest_filled_and_lowest_empty_level_on_the_mesh_from_the_vacuum_eV": [-4.73, -4.24], "binding_within_the_cluster_lifted_off_and_frozen_eV": 2.39, "binding_of_that_frozen_cluster_to_the_slab_eV": 2.18, "distance_to_its_periodic_image_ang": 12.9, "atoms_from_its_middle_ang": ["Rh -0.24 -0.16 1.12", "Rh 0.24 0.16 -1.12"], "nearest_slab_atoms_ang": ["Se 0.28 -1.84 -2.42", "Se -1.47 1.20 -2.42", "Se 2.01 1.19 -2.41", "Mo 0.27 0.18 -4.06"]}, "reacted": {"shape": "a line", "distances_between_neighbours_ang": [2.51], "each_atom's_nearest_in_the_slab_ang": ["Se 2.40, Mo 2.56, Mo 2.57", "Se 2.30, Se 2.40, Se 2.40"], "heights_over_the_clean_slab's_highest_atom_but_H_ang": [0.08, 1.18], "slab_bonds_parted": {"Mo–Se": 3}, "largest_move_of_a_slab_atom_but_H_ang": 2.47, "bader_charge_e": -0.01, "atoms'_Hirshfeld_moments_muB": [0.5, 0.5], "moment_of_the_cell_muB": 2.0, "highest_filled_and_lowest_empty_level_on_the_mesh_from_the_vacuum_eV": [-5.29, -4.79], "distance_to_its_periodic_image_ang": 11.4, "atoms_from_its_middle_ang": ["Rh 0.00 -1.13 -0.55", "Rh 0.00 1.13 0.55"], "nearest_slab_atoms_ang": ["Se 0.00 -0.79 1.83", "Se 1.73 2.33 -0.61", "Se -1.72 2.33 -0.61", "Mo -1.72 -1.54 -2.41", "Mo 1.72 -1.54 -2.41", "Mo 0.00 1.22 -2.21", "Se -1.65 -3.39 -0.69", "Se 1.66 -3.39 -0.69", "Se -3.30 -0.57 -0.70", "Se 3.31 -0.58 -0.70"]}}, "states_in_HSE06+D3(BJ)": {"flat": {"moment_of_the_cell_muB": 2.0, "highest_filled_and_lowest_empty_level_on_the_mesh_from_the_vacuum_eV": [-5.09, -4.03]}, "heaped": {"moment_of_the_cell_muB": 4.0, "highest_filled_and_lowest_empty_level_on_the_mesh_from_the_vacuum_eV": [-4.8, -3.93]}, "clean slab": {"band_edges_from_the_vacuum_on_a_3x3_mesh_through_Gamma_eV": [-5.72, -3.81]}, "D3's_part_of_heaped_less_flat_which_can_jump_with_coordination_eV": 0.3}, "lone_adatom": {"binding_against_the_free_atom_eV": {"r²SCAN+rVV10": 2.69, "PBEsol": 3.54, "rev-vdW-DF2": 3.0, "HSE06+D3(BJ)": 2.5}, "in_r²SCAN+rVV10": {"each_atom's_nearest_in_the_slab_ang": ["Se 2.35, Se 2.35, Se 2.37"], "heights_over_the_clean_slab's_highest_atom_but_H_ang": [1.23], "largest_move_of_a_slab_atom_but_H_ang": 0.18, "bader_charge_e": 0.1, "atoms'_Hirshfeld_moments_muB": [0.7], "moment_of_the_cell_muB": 1.0, "highest_filled_and_lowest_empty_level_on_the_mesh_from_the_vacuum_eV": [-4.92, -4.59]}}, "free_atom's_unpaired_electrons": {"r²SCAN+rVV10": 3.0, "PBEsol": 3.0, "rev-vdW-DF2": 3.0, "HSE06+D3(BJ)": 3.0}, "bulk_metal_cohesive_energy_eV": {"r²SCAN+rVV10": 5.79, "PBEsol": 6.68, "rev-vdW-DF2": 6.11}, "clean_slab_in_r²SCAN+rVV10": {"band_edges_from_the_vacuum_on_a_3x3_mesh_through_Gamma_eV": [-5.58, -4.01]}, "notes_on_the_results": {"doubts": ["With 2 Rh a reacted structure lies lower in r²SCAN+rVV10, so the intact ones that the energies use are only metastable."]}, "run_times": ["relaxations with a learned potential, and not DFT, 6 runs (49 to 50 atoms): 1 to 10 s each on one shared H100.", "search for a cluster's structures on the learned potential PET-MAD-S v1.6.0, 2 runs (49 to 50 atoms): 104 to 158 s each on 8 vCPUs (Intel Xeon).", "search for a cluster's structures on the learned potential PET-OMat-S v1.0.0, 2 runs (49 to 50 atoms): 82 to 170 s each on 8 vCPUs (Intel Xeon).", "r²SCAN+rVV10 points of a first look at a cluster, in the DFT code, 9 runs (49 to 50 atoms): 146 to 730 s each on 8 vCPUs (AMD EPYC, Intel Xeon).", "r²SCAN+rVV10 points of a first look at a cluster (first steps chosen on PET-MAD-S v1.6.0, corrected to them), in the DFT code, 3 runs (49 to 50 atoms): 245 to 825 s each on 8 vCPUs (AMD EPYC, Intel Xeon).", "r²SCAN+rVV10 points of a first look at a cluster (first steps chosen on PET-OMat-S v1.0.0, corrected to them), in the DFT code, 6 runs (49 to 50 atoms): 220 to 1,198 s each on 8 vCPUs (AMD EPYC, AMD EPYC 9755, Intel Xeon).", "r²SCAN+rVV10 points that relax a cluster, in the DFT code, 2 runs (49 to 50 atoms): 123 to 172 s each on 8 vCPUs (AMD EPYC, Intel Xeon).", "r²SCAN+rVV10 points that relax a cluster (first steps chosen on PET-OMat-S v1.0.0, corrected to them), in the DFT code, 2 runs (50 atoms): 61 to 114 s each on 8 vCPUs (AMD EPYC).", "r²SCAN+rVV10 points that relax a cluster, with the search for lower states, in the DFT code, 2 runs (49 to 50 atoms): 472 to 774 s each on 16 vCPUs (Intel Xeon, Intel Xeon 6975P-C).", "r²SCAN+rVV10 points that relax a cluster, with the search for lower states (first steps chosen on PET-OMat-S v1.0.0, corrected to them), in the DFT code, 2 runs (50 atoms): 224 to 802 s each on 16 vCPUs (AMD EPYC, Intel Xeon).", "PBEsol points that relax a cluster, with the search for lower states, in the DFT code, 2 runs (49 to 50 atoms): 182 to 196 s each on 16 vCPUs (AMD EPYC, Intel Xeon 6975P-C).", "rev-vdW-DF2 points that relax a cluster, with the search for lower states, in the DFT code, 2 runs (49 to 50 atoms): 214 to 477 s each on 16 vCPUs (Intel Xeon).", "HSE06+D3(BJ) single point of a cluster on its slab, with the search for lower states, in the DFT code, 3 runs (49 to 50 atoms): 1,900 to 9,684 s each on 32 vCPUs (AMD EPYC 9755, Intel Xeon).", "r²SCAN+rVV10 single points of a cluster lifted off its slab, with the search for lower states, in the DFT code, 2 runs (2 atoms): 270 to 409 s each on 8 vCPUs (AMD EPYC 9755).", "PBEsol points that relax a cluster, with the search for lower states (first steps chosen on PET-OMat-S v1.0.0, corrected to them), in the DFT code (50 atoms): 384 s on 16 vCPUs (Intel Xeon).", "rev-vdW-DF2 points that relax a cluster, with the search for lower states (first steps chosen on PET-OMat-S v1.0.0, corrected to them), in the DFT code (50 atoms): 338 s on 16 vCPUs (Intel Xeon).", "r²SCAN+rVV10 scan of a sheet's lattice constant in the DFT code (3 atoms): 17 s on 8 vCPUs (AMD EPYC).", "r²SCAN+rVV10 relaxation of a clean slab (48 atoms): 261 s on 16 vCPUs (AMD EPYC).", "test of whether clusters break a slab's bonds, on the learned potential PET-MAD-S v1.6.0 (52 atoms): 100 s on 4 vCPUs (AMD EPYC).", "test of whether clusters break a slab's bonds, on the learned potential PET-OMat-S v1.0.0 (52 atoms): 187 s on 4 vCPUs (AMD EPYC).", "drawing of a cluster's random starts, 14 runs (49 to 54 atoms): 1 to 3 s each on 4 vCPUs (AMD EPYC, Intel Xeon).", "PBEsol scan of a sheet's lattice constant in the DFT code (3 atoms): 14 s on 8 vCPUs (AMD EPYC).", "PBEsol relaxation of a clean slab, 2 runs (48 atoms): 10 to 59 s each on 16 vCPUs (AMD EPYC).", "rev-vdW-DF2 scan of a sheet's lattice constant in the DFT code (3 atoms): 22 s on 8 vCPUs (AMD EPYC).", "rev-vdW-DF2 relaxation of a clean slab, 2 runs (48 atoms): 15 to 73 s each on 16 vCPUs (AMD EPYC).", "r²SCAN+rVV10 single point of a clean slab, with the search for lower states, in the DFT code (48 atoms): 196 s on 16 vCPUs (AMD EPYC).", "r²SCAN+rVV10 states of a free atom in the DFT code (1 atoms): 35 s on 8 vCPUs (AMD EPYC).", "r²SCAN+rVV10 relaxation of a bulk metal in the DFT code (1 atoms): 9 s on 8 vCPUs (AMD EPYC).", "r²SCAN+rVV10 single point of a clean slab, for its band edges, in the DFT code (48 atoms): 8 s on one H100.", "PBEsol single point of a clean slab, with the search for lower states, in the DFT code (48 atoms): 48 s on 16 vCPUs (AMD EPYC).", "PBEsol states of a free atom in the DFT code (1 atoms): 15 s on 8 vCPUs (AMD EPYC).", "PBEsol relaxation of a bulk metal in the DFT code (1 atoms): 8 s on 8 vCPUs (AMD EPYC).", "rev-vdW-DF2 single point of a clean slab, with the search for lower states, in the DFT code (48 atoms): 58 s on 16 vCPUs (AMD EPYC).", "rev-vdW-DF2 states of a free atom in the DFT code (1 atoms): 26 s on 8 vCPUs (AMD EPYC).", "rev-vdW-DF2 relaxation of a bulk metal in the DFT code (1 atoms): 8 s on 8 vCPUs (AMD EPYC).", "HSE06+D3(BJ) single point of a clean slab, with the search for lower states, in the DFT code (48 atoms): 37 s on one H200.", "HSE06+D3(BJ) states of a free atom in the DFT code (1 atoms): 34 s on 8 vCPUs (AMD EPYC).", "HSE06+D3(BJ) single point of a clean slab, for its band edges, in the DFT code (48 atoms): 8 s on one H200."]}